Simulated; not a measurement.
{"film": "amorphous InGaZnO₄ of low density (5.53 g/cm³)", "defect": "one added F", "method": "Plane-wave PAW DFT in our DFT code, at the one k-point (¼, ¼, ¼) and at the film's own fixed lattice. r²SCAN found the structures, with the middle of a smooth cutoff at 330 eV in the searches and then at 540 eV. HSE06, DD-PBE0 and HISS are single points at those structures, at 510 eV. DD-PBE0 has 1/ε∞ = 0.292 of exact exchange, by the film's calculated ε∞, and HISS is a double range-separated hybrid. An even number of electrons was relaxed without spin, and then tested for a lower magnetic state in r²SCAN, but not in the hybrids. \"HSE06, relaxed\" is no single point, but has each structure converged again in HSE06. At each charge DFT relaxed starting structures about the site. Where a first round of those gave a form of the wanted sort, with an even number of electrons, a learned potential proposed more. The lowest form of that sort was taken, which needn't be the lowest in the cell. Where hops were searched, it then settled, step by step, into any lower minimum that it reaches with its charge kept, either over less than 0.2 eV or, if that minimum is no hop away, by a way no higher than its lowest hop. The film wasn't annealed about it. Only the ion F⁻ was searched, between the film's atoms or in the place of an O that it pushes out. The first starts lay within about 3.5 Å of the chosen O, and were followed wherever they relaxed to. A hop moves the defect by over 1.5 Å, or changes which anions are bonded to each other. It keeps its charge all the way, and in r²SCAN has a barrier back of at least 0.15 eV. Ways on which the charge leaves for a band weren't aimed at, and don't count. A move of under 2.5 Å counts only if the ion both loses a metal and gains one. Changing places with an O was hardly searched. A hop may only cross the void that it's in, and leaving that can take several times as much, so the lowest doesn't show how mobile it is. A hop's barrier is r²SCAN's highest saddle over the start, with no zero-point energy or correction for images. Where it has several, those within 0.1 eV of that one were tested too, and some lower ones, as where its prefactor is large. Its rate adds the waiting time over any of them that lengthens the wait by a quarter or more in some method. An untested one may still be the slowest. A rate is along that one way, and counts no time in any minimum but the start. A hop's end may fall further. A single hop may be undone, so these aren't the activation energies of diffusion. Rates are from harmonic transition-state theory with quantum modes and no thermal expansion, times Skodje and Truhlar's tunnelling factor for a parabolic barrier. A prefactor is one saddle's rate divided by exp(−barrier/kT), so it includes the zero-point energy, which the barrier leaves out. Every method's rate has r²SCAN's prefactor, in which any other mode within 15 cm⁻¹ of zero counts as 15. A hop is a site's lowest of its sort in r²SCAN, even where the defect would sooner ionise. A site has no value where none of that sort was converged, and may have none where its search suggests a lower one, so those that have one needn't be typical. Nor has it one in a method in which the hop is shallow, with a filled level at its start or a counted saddle over the conduction edge or within 0.3 eV of it. Of a site's hops that end with the same sort of bonds among anions, only the lowest counts, and none does where a lower way was left unjoined. Two sites that lead to one form and hop count once. Each quantity is over the sites that have it in all the methods shown, if there are at least four, and a method that lacks over a fifth of its sites isn't shown. Any groups are by the metals about the defect's anion at the start.", "film's_making": "The film is modelled by 8 cubic, periodic and stoichiometric cells of 168 atoms, with no surface and no hydrogen of their own. A learned potential cooled each from a melt, at 10 K/ps from 1,900 to 700 K, in a swollen box that it then released, which left it less dense, with wider voids. r²SCAN relaxed the cells to zero pressure, though a cube keeps a shear stress of about 1 GPa, and aged them: it put a vacancy (neutral, and +2) or a proton at each O, or a hydride beside each metal atom, relaxed, undid that and relaxed again, and kept any form that was over 0.04 eV lower with no O–O or metal–metal bond. A wider search can still find lower ones. A sputtered or ALD film isn't made so, and its structure may differ.", "known_errors": {"hops": "At 14 sites of seven such defects in two compositions, r²SCAN's search was repeated with about twice the starts and paths. Two, of F and Cl in an O's place, found lower starts and hadn't ended. Of the others' 14 lowest barriers, eight stayed within 0.05 eV, and six fell, by 3 to 23%, so a lower hop is often missed. Converged again in cells four times as large, in r²SCAN at the lower cutoff, 13 barriers moved by 0.06 eV (root mean square; 4% of their mean), and one of them by about 20%. Another, which moves 26 atoms, didn't converge there. At the same structures, 94 r²SCAN barriers, none of them O₂'s, differed in VASP by 0.05 eV (root mean square; 4% of their mean), and the oxide ion's by 9%. Against the RPA at the same structures, 131 barriers of F, Cl, N₂ and the oxide ion differed by 8% in r²SCAN, 4% in HSE06, 5% in DD-PBE0 and 14% in HISS (root mean squares, over their mean of 1.3 eV). These defects' prefactors weren't tested, and nor was the harmonic approximation."}, "lab_check": {"hops": "We know of no measured barrier or rate that is surely this defect's, so these values are unchecked."}, "density_g/cm³": 5.53, "sites": "16 in 8 cells, each an O that was chosen at random, apart from its cell's others", "of_which_are_in_a_lower_form_of_their_cell,_to_which_the_defect_led,_and_needn't_be_typical": 1, "sites_at_which_a_hop_was_found,_by_charge": {"−1": 16}, "the barrier of the lowest hop found at charge −1 (F moves to another place), in eV": {"sites": 14, "mean": {"r²SCAN": 1.14, "HSE06": 1.14, "DD-PBE0": 1.15, "HISS": 1.18, "HSE06, relaxed": 1.15}, "standard_deviation": {"r²SCAN": 0.43, "HSE06": 0.46, "DD-PBE0": 0.47, "HISS": 0.53, "HSE06, relaxed": 0.46}, "least": {"r²SCAN": 0.41, "HSE06": 0.35, "DD-PBE0": 0.35, "HISS": 0.31, "HSE06, relaxed": 0.36}, "most": {"r²SCAN": 1.83, "HSE06": 1.77, "DD-PBE0": 1.75, "HISS": 1.88, "HSE06, relaxed": 1.73}, "HSE06's_mean_by_the_metals": {"InGa": "1.22 at 3 sites", "InZn": "1.38 at 3 sites"}}, "log10 of the rate per second of the lowest hop found at charge −1 (F moves to another place), at 100 °C": {"sites": 13, "mean": {"r²SCAN": -1.9, "HSE06": -2.0, "DD-PBE0": -2.2, "HISS": -2.5, "HSE06, relaxed": -2.1}, "standard_deviation": {"r²SCAN": 5.5, "HSE06": 6.1, "DD-PBE0": 6.2, "HISS": 7.1, "HSE06, relaxed": 6.1}}, "log10 of the rate per second of the lowest hop found at charge −1 (F moves to another place), at 250 °C": {"sites": 13, "mean": {"r²SCAN": 2.3, "HSE06": 2.2, "DD-PBE0": 2.1, "HISS": 1.9, "HSE06, relaxed": 2.2}, "standard_deviation": {"r²SCAN": 4.0, "HSE06": 4.4, "DD-PBE0": 4.5, "HISS": 5.2, "HSE06, relaxed": 4.4}}, "log10 of the rate per second of the lowest hop found at charge −1 (F moves to another place), at 400 °C": {"sites": 13, "mean": {"r²SCAN": 4.7, "HSE06": 4.6, "DD-PBE0": 4.5, "HISS": 4.3, "HSE06, relaxed": 4.6}, "standard_deviation": {"r²SCAN": 3.2, "HSE06": 3.5, "DD-PBE0": 3.6, "HISS": 4.1, "HSE06, relaxed": 3.5}}}